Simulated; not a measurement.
{"material": "Fm-3m Co(111) on P4mm PbTiO₃(100)", "family": "metals on semiconductors and insulators", "design": {"substrate": "PbTiO3", "film": "Co Fm-3m", "fit": 1}, "method": "One abrupt interface between two stoichiometric slabs in vacuum, at 0 K, with the film strained to the substrate. Indices are on the axes of each space group's standard setting. Each crystal was relaxed beforehand in r²SCAN+rVV10 in VASP. The learned potential PET-MAD ranked its faces and endings, and with D3 chose the arrangement, and but for magnetic metals and some other magnets set the film's thinning and inner displacements and each slab's far face, which DFT holds as they are. r²SCAN+rVV10 in our DFT code (PAW, 480 eV, dipole correction) relaxed up to 6 Å on each side of the interface, and the same atoms of each slab alone, for up to three pairs of endings. The values are those of the pair with the highest work of separation less the cost of its two cuts, which is the potential's less what the bare slabs gain in DFT. Band edges are those of the unstrained bulk crystals in HSE06, plus any spin–orbit shift from r²SCAN in VASP, lined up by the atoms' potentials in each slab's middle, and followed to the interface along any field there.", "check_against_measurements": {"summary": "The barriers were compared with published measurements on 249 pairs, whatever face was measured and with a pair's two barriers related by its measured gap, and were 0.45 eV off for electrons and 0.53 for holes (root mean square), with the largest misses on wide gaps. Their differences between two substrates under one metal beat predicting none, though for electrons only narrowly without the gaps of over 5 eV, but those between two metals on one substrate didn't: they were 0.44 eV off against 0.38, though 70% of those measured at 0.2 eV or more had the right sign. The works were compared with those of 62 pairs, mostly from liquid drops on ceramics or glass and then raised by 28% (the median by which the solid metals' calculated surface energies exceed their liquids' measured surface tensions), and were 0.76 J/m² too high on average, most of all on nitrides, SiC and diamond, and their differences were worse than predicting none (1.04 against 0.54 J/m²). The dipole is unchecked. Where two metals' barriers were calculated to differ by 0.65 eV or more, the measured difference was typically a third of that, so a ranking of metals is the calculation's, and may not hold in real contacts. The 25 electron barriers that were calculated at 0.6 eV or less, with 1.5 eV or more for holes, were 0.5 eV too low on average. About a fifth of the library was added after this comparison: most of its magnets, ordered alloys and semimetals, every crystal of over 24 atoms, and those with Pr, Nd or a noble gas. Eleven electron barriers with those metals, seven of them Cr's, were then 0.77 eV off, or 0.43 without Cr on BN, which was 2.2 eV too low. Three more were stopped unfinished.", "properties": {"electron barrier": {"bar": "missed, with an error in a change of substrate of 0.63 eV, against a bar of 0.40 and 1.31 for predicting no change", "least_change_taken_as_resolved": "0.65 eV"}, "hole barrier": {"bar": "missed, with an error in a change of substrate of 0.80 eV, against a bar of 0.40 and 1.71 for predicting no change", "least_change_taken_as_resolved": "0.8 eV"}}, "failed": {"a barrier's change between two metals on one substrate": "an error of 0.44 eV, against a bar of 0.40 and 0.38 for predicting no change", "work of separation": "an error in a change of 1.04 J/m², against a bar of 0.45 and 0.54 for predicting no change"}}, "known_limit": "Against measurements of liquid metals on crystals with a gap, this method's works of separation did worse than predicting no change. They are those of ideal, clean faces, and can be many times the measured ones, above all on diamond, SiC and nitrides.", "warnings": ["Nothing tests how far the two crystals would react in time, or whether this interface could be grown. Other faces, endings or oxygen contents can give very different values."], "substrate": {"formula": "PbTiO3", "space_group": "P4mm", "lattice_lengths_A": [3.895, 3.895, 4.133], "face": "(100)", "cells_in_the_ending": 1, "outer_planes_before_relaxing": "TiO₂, PbO at 1.9 Å", "on_the_relaxed_bare_face": "each element's outermost atom lies at a depth of 0.0 Å for O, 0.2 Å for Ti and 1.8 Å for Pb", "hse06_gap_eV": 2.86, "r2scan_rvv10_gap_without_spin_orbit_coupling_eV": 2.0, "spin_orbit_coupling_included": true, "bare_ionisation_energy_eV": 6.12, "bare_electron_affinity_eV": 3.26}, "film": {"formula": "Co", "space_group": "Fm-3m", "lattice_lengths_A": [3.502, 3.502, 3.502], "face": "(111)", "cells_in_the_ending": 1, "outer_planes_before_relaxing": "Co, Co at 2.0 Å", "note": "The lattice lengths are the unstrained crystal's, and the bare levels the strained film's.", "bare_work_function_eV": 5.09}, "fit": "6 cells of Co(111) on 2 of PbTiO₃(100), with [1-21] along [001], in 32.2 Å² and 86 atoms; the film is strained by +4.9% and −3.6% in the plane and −0.7% along its normal", "values": {"electron_barrier_eV": 0.72, "hole_barrier_eV": 2.14, "work_of_separation_J_per_m2": 1.7, "shortest_distance_across_A": 2.01, "interface_dipole_eV": 1.11}, "standard_errors": {}, "definitions": {"electron_barrier_eV": "The substrate's conduction edge less the Fermi level.", "hole_barrier_eV": "The Fermi level less the substrate's valence edge.", "work_of_separation_J_per_m2": "The energy to part the interface into two relaxed slabs, with the film still strained.", "shortest_distance_across_A": "The shortest distance between an atom of the substrate and one of the film.", "interface_dipole_eV": "How far joining raises the film's levels against the substrate's, from where a common vacuum level puts them."}, "search": ["the learned potential PET-MAD, with D3's dispersion, relaxed 32 placings of 2 pairs of endings, and has a work of separation of 1.74 J/m² for this one", "PbTiO₃ ends, before relaxing and in one cell of its face, in TiO₂, PbO at 1.9 Å", "the potential has no spin, and was given Ni in place of Co", "in the search, ferromagnetic Co kept its bulk's structure throughout"], "other_endings": ["in the same DFT with PbTiO₃ ending in PbO, TiO₂ at 1.9 Å, which ranks 0.55 J/m² behind: electron barrier 1.02 eV, hole barrier 1.84 eV, dipole +1.80 eV and work of separation 1.15 J/m², with a bare ionisation energy of 5.13 eV for PbTiO₃ and Co–O nearest across (its joined cell's furthest atom, of Co, moved 0.99 Å)"], "bonding": "shortest distance across 2.01 Å (Co–O, the film's atom first); contacts within 1.17 times their covalent radii and 0.7 Å of both atoms' shortest: Co–O 15.5 per nm² at 2.01–2.21 Å, Co–Ti 9.3 per nm² at 2.34–2.59 Å", "structure": {"cell_A": [[0.0, 4.133, 0.0], [-7.791, 0.0, 0.0], [0.0, 0.0, 43.2]], "symbols": "Pb O Ti O O Pb O Ti O O Pb O Ti O O Pb O Ti O O Pb O Ti O O Pb O Ti O O Pb O Ti O O Pb O Ti O O Pb O Ti O O Pb O Ti O O Co Co Co Co Co Co Co Co Co Co Co Co Co Co Co Co Co Co Co Co Co Co Co Co Co Co Co Co Co Co Co Co Co Co Co Co", "substrate_atoms": 50, "positions_from_the_learned_potential_A": [[-3.89, 3.96, 6.83], [-1.95, 2.58, 6.82], [-1.94, 2.21, 8.66], [-1.95, 0.44, 8.68], [-3.9, 2.58, 8.7], [-3.89, 4.12, 10.69], [-1.95, 2.56, 10.67], [-1.95, 2.23, 12.6], [-1.95, 0.44, 12.6], [-3.9, 2.54, 12.6], [-3.9, 0.02, 14.55], [-1.95, 2.54, 14.55], [-1.95, 2.23, 16.5], [-1.95, 0.44, 16.5], [-3.9, 2.54, 16.5], [-3.9, 0.02, 18.45], [-1.95, 2.54, 18.45], [-1.95, 2.22, 20.38], [-1.95, 0.45, 20.39], [-3.89, 2.55, 20.4], [-3.9, 0.01, 22.38], [-1.95, 2.53, 22.33], [-1.94, 2.22, 24.24], [-1.95, 0.4, 24.36], [-3.86, 2.51, 24.39], [-7.78, 3.96, 6.83], [-5.85, 2.58, 6.82], [-5.84, 2.21, 8.66], [-5.85, 0.44, 8.68], [-0.0, 2.58, 8.7], [-7.78, 4.12, 10.69], [-5.85, 2.56, 10.67], [-5.84, 2.23, 12.6], [-5.84, 0.44, 12.6], [0.0, 2.54, 12.6], [0.0, 0.02, 14.55], [-5.84, 2.54, 14.55], [-5.84, 2.23, 16.5], [-5.84, 0.44, 16.5], [0.0, 2.54, 16.5], [0.0, 0.02, 18.45], [-5.84, 2.54, 18.45], [-5.84, 2.23, 20.37], [-5.85, 0.45, 20.4], [-7.79, 2.56, 20.4], [-7.77, 0.01, 22.36], [-5.84, 2.56, 22.32], [-5.85, 2.19, 24.24], [-5.84, 0.37, 24.26], [-0.03, 2.51, 24.39], [-7.13, 3.32, 36.38], [-5.84, 4.01, 34.38], [-5.84, 2.63, 32.37], [-7.13, 3.32, 30.36], [-5.84, 4.01, 28.35], [-5.84, 2.63, 26.34], [-1.94, 3.32, 36.38], [-0.64, 4.01, 34.38], [-0.64, 2.63, 32.37], [-1.94, 3.32, 30.36], [-0.64, 4.01, 28.35], [-0.64, 2.63, 26.34], [-0.64, 1.25, 36.38], [-7.13, 1.94, 34.38], [-7.13, 0.56, 32.37], [-0.64, 1.25, 30.36], [-7.13, 1.94, 28.35], [-7.13, 0.56, 26.34], [-4.54, 3.32, 36.38], [-3.24, 4.01, 34.38], [-3.24, 2.63, 32.37], [-4.54, 3.32, 30.36], [-3.24, 4.01, 28.35], [-3.24, 2.63, 26.34], [-3.24, 1.25, 36.38], [-1.94, 1.94, 34.38], [-1.94, 0.56, 32.37], [-3.24, 1.25, 30.36], [-1.94, 1.94, 28.35], [-1.94, 0.56, 26.34], [-5.84, 1.25, 36.38], [-4.54, 1.94, 34.38], [-4.54, 0.56, 32.37], [-5.84, 1.25, 30.36], [-4.54, 1.94, 28.35], [-4.54, 0.56, 26.34]], "relaxed_positions_A": [[-3.89, 3.96, 6.83], [-1.95, 2.58, 6.82], [-1.94, 2.21, 8.66], [-1.95, 0.44, 8.68], [-3.9, 2.58, 8.7], [-3.89, 4.12, 10.69], [-1.95, 2.56, 10.67], [-1.95, 2.23, 12.6], [-1.95, 0.44, 12.6], [-3.9, 2.54, 12.6], [-3.9, 0.02, 14.55], [-1.95, 2.54, 14.55], [-1.95, 2.23, 16.5], [-1.95, 0.44, 16.5], [-3.9, 2.54, 16.5], [-3.9, 0.02, 18.45], [-1.95, 2.54, 18.45], [-1.95, 2.22, 20.37], [-1.95, 0.45, 20.38], [-3.9, 2.55, 20.39], [-3.91, 0.0, 22.37], [-1.95, 2.54, 22.28], [-1.95, 2.22, 24.17], [-1.94, 0.38, 24.23], [-3.86, 2.47, 24.31], [-7.78, 3.96, 6.83], [-5.85, 2.58, 6.82], [-5.84, 2.21, 8.66], [-5.85, 0.44, 8.68], [-0.0, 2.58, 8.7], [-7.78, 4.12, 10.69], [-5.85, 2.56, 10.67], [-5.84, 2.23, 12.6], [-5.84, 0.44, 12.6], [0.0, 2.54, 12.6], [0.0, 0.02, 14.55], [-5.84, 2.54, 14.55], [-5.84, 2.23, 16.5], [-5.84, 0.44, 16.5], [0.0, 2.54, 16.5], [0.0, 0.02, 18.45], [-5.84, 2.54, 18.45], [-5.84, 2.23, 20.41], [-5.84, 0.46, 20.41], [-7.78, 2.55, 20.39], [-7.77, 0.0, 22.37], [-5.84, 2.54, 22.37], [-5.84, 2.23, 24.37], [-5.84, 0.37, 24.51], [-0.03, 2.47, 24.3], [-7.14, 3.59, 36.37], [-5.84, 4.28, 34.36], [-5.84, 2.9, 32.35], [-7.16, 3.46, 30.35], [-5.84, 4.06, 28.39], [-5.84, 2.49, 26.7], [-1.94, 3.59, 36.37], [-0.64, 4.28, 34.36], [-0.64, 2.9, 32.35], [-1.94, 3.43, 30.3], [-0.66, 4.0, 28.25], [-0.5, 2.47, 26.3], [-0.64, 1.52, 36.37], [-7.14, 2.21, 34.36], [-7.14, 0.83, 32.35], [-0.68, 1.37, 30.36], [-7.21, 1.92, 28.43], [-7.03, 0.42, 26.37], [-4.54, 3.59, 36.37], [-3.24, 4.28, 34.36], [-3.24, 2.9, 32.35], [-4.51, 3.46, 30.35], [-3.23, 4.0, 28.25], [-3.38, 2.47, 26.31], [-3.24, 1.52, 36.37], [-1.94, 2.21, 34.36], [-1.94, 0.83, 32.35], [-3.2, 1.37, 30.36], [-1.94, 1.92, 28.22], [-1.94, 0.37, 26.24], [-5.84, 1.52, 36.37], [-4.54, 2.21, 34.36], [-4.54, 0.83, 32.35], [-5.84, 1.4, 30.38], [-4.46, 1.92, 28.43], [-4.64, 0.42, 26.37]], "largest_force_eV_per_A": 0.041}, "run_times": ["structure search with the learned potential PET-MAD and D3 (86 atoms): 136 s on 16 vCPUs (Intel Xeon).", "r²SCAN+rVV10 potentials and edges of a bulk crystal in our DFT code (5 atoms): 4 s on 16 vCPUs (AMD EPYC).", "HSE06 band edges of a bulk crystal in our DFT code (5 atoms): 10 s on 16 vCPUs (AMD EPYC).", "r²SCAN+rVV10 relaxation of a slab in our DFT code, 6 runs (36 to 86 atoms): 29 to 1,411 s each on 16 vCPUs (AMD EPYC, Intel Xeon).", "r²SCAN+rVV10 single point of a slab in our DFT code, 5 runs (36 to 86 atoms): 47 to 499 s each on 16 vCPUs (AMD EPYC, Intel Xeon)."]}